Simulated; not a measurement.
{"material": "Pm-3m Fe₄N(111) on Fm-3m K₂S(111)", "family": "metals on semiconductors and insulators", "design": {"substrate": "K2S", "film": "Fe4N", "fit": 1}, "method": "One abrupt interface between two stoichiometric slabs in vacuum, at 0 K, with the film strained to the substrate. Indices are on the axes of each space group's standard setting. Each crystal was relaxed beforehand in r²SCAN+rVV10 in VASP. The learned potential PET-MAD ranked its faces and endings, and with D3 chose the arrangement, and but for magnetic metals and some other magnets set the film's thinning and inner displacements and each slab's far face, which DFT holds as they are. r²SCAN+rVV10 in our DFT code (PAW, 480 eV, dipole correction) relaxed up to 6 Å on each side of the interface, and the same atoms of each slab alone, for up to three pairs of endings. The values are those of the pair with the highest work of separation less the cost of its two cuts, which is the potential's less what the bare slabs gain in DFT. Band edges are those of the unstrained bulk crystals in HSE06, plus any spin–orbit shift from r²SCAN in VASP, lined up by the atoms' potentials in each slab's middle, and followed to the interface along any field there.", "check_against_measurements": {"summary": "The barriers were compared with published measurements on 249 pairs, whatever face was measured and with a pair's two barriers related by its measured gap, and were 0.45 eV off for electrons and 0.53 for holes (root mean square), with the largest misses on wide gaps. Their differences between two substrates under one metal beat predicting none, though for electrons only narrowly without the gaps of over 5 eV, but those between two metals on one substrate didn't: they were 0.44 eV off against 0.38, though 70% of those measured at 0.2 eV or more had the right sign. The works were compared with those of 62 pairs, mostly from liquid drops on ceramics or glass and then raised by 28% (the median by which the solid metals' calculated surface energies exceed their liquids' measured surface tensions), and were 0.76 J/m² too high on average, most of all on nitrides, SiC and diamond, and their differences were worse than predicting none (1.04 against 0.54 J/m²). The dipole is unchecked. Where two metals' barriers were calculated to differ by 0.65 eV or more, the measured difference was typically a third of that, so a ranking of metals is the calculation's, and may not hold in real contacts. The 25 electron barriers that were calculated at 0.6 eV or less, with 1.5 eV or more for holes, were 0.5 eV too low on average. About a fifth of the library was added after this comparison: most of its magnets, ordered alloys and semimetals, every crystal of over 24 atoms, and those with Pr, Nd or a noble gas. Eleven electron barriers with those metals, seven of them Cr's, were then 0.77 eV off, or 0.43 without Cr on BN, which was 2.2 eV too low. Three more were stopped unfinished.", "properties": {"electron barrier": {"bar": "missed, with an error in a change of substrate of 0.63 eV, against a bar of 0.40 and 1.31 for predicting no change", "least_change_taken_as_resolved": "0.65 eV"}, "hole barrier": {"bar": "missed, with an error in a change of substrate of 0.80 eV, against a bar of 0.40 and 1.71 for predicting no change", "least_change_taken_as_resolved": "0.8 eV"}}, "failed": {"a barrier's change between two metals on one substrate": "an error of 0.44 eV, against a bar of 0.40 and 0.38 for predicting no change", "work of separation": "an error in a change of 1.04 J/m², against a bar of 0.45 and 0.54 for predicting no change"}}, "known_limit": "Against measurements of liquid metals on crystals with a gap, this method's works of separation did worse than predicting no change. They are those of ideal, clean faces, and can be many times the measured ones, above all on diamond, SiC and nitrides. Our DFT code often warns that a k-mesh, which is shifted off Γ, lacks the crystal's symmetry. For 107 bulk crystals with that warning, the HSE06 gaps were within 0.1 eV of VASP's. Its effect on the slabs is untested.", "warnings": ["r²SCAN often makes a magnetic metal's moments too large, as it may Fe₄N's.", "Nothing tests how far the two crystals would react in time, or whether this interface could be grown. Other faces, endings or oxygen contents can give very different values."], "substrate": {"formula": "K2S", "space_group": "Fm-3m", "lattice_lengths_A": [7.365, 7.365, 7.365], "face": "(111)", "cells_in_the_ending": 1, "outer_planes_before_relaxing": "K, S at 1.1 Å, K at 2.1 Å", "on_the_relaxed_bare_face": "each element's outermost atom lies at a depth of 0.0 Å for K and 1.1 Å for S", "hse06_gap_eV": 3.36, "r2scan_rvv10_gap_without_spin_orbit_coupling_eV": 2.68, "spin_orbit_coupling_included": false, "bare_ionisation_energy_eV": 3.83, "bare_electron_affinity_eV": 0.48}, "film": {"formula": "Fe4N", "space_group": "Pm-3m", "lattice_lengths_A": [3.789, 3.789, 3.789], "face": "(111)", "cells_in_the_ending": 1, "outer_planes_before_relaxing": "N, Fe₄ at 1.1 Å, N at 2.2 Å", "on_the_relaxed_bare_face": "each element's outermost atom lies at a depth of 0.0 Å for N and 1.1 Å for Fe", "note": "The lattice lengths are the unstrained crystal's, and the bare levels the strained film's.", "bare_work_function_eV": 5.87}, "fit": "1 cell of Fe₄N(111) on 1 of K₂S(111), with [1-10] along [10-1], in 23.5 Å² and 45 atoms; the film is strained by −2.8% and −2.8% in the plane and +3.1% along its normal", "values": {"electron_barrier_eV": 0.88, "hole_barrier_eV": 2.48, "work_of_separation_J_per_m2": 0.6, "shortest_distance_across_A": 2.44, "interface_dipole_eV": 4.52}, "standard_errors": {}, "definitions": {"electron_barrier_eV": "The substrate's conduction edge less the Fermi level.", "hole_barrier_eV": "The Fermi level less the substrate's valence edge.", "work_of_separation_J_per_m2": "The energy to part the interface into two relaxed slabs, with the film still strained.", "shortest_distance_across_A": "The shortest distance between an atom of the substrate and one of the film.", "interface_dipole_eV": "How far joining raises the film's levels against the substrate's, from where a common vacuum level puts them."}, "search": ["the learned potential PET-MAD, with D3's dispersion, relaxed 32 placings of 2 pairs of endings, and has a work of separation of 0.75 J/m² for this one", "K₂S ends, before relaxing and in one cell of its face, in K, S at 1.1 Å, K at 2.1 Å", "Fe₄N ends, before relaxing and in one cell of its face, in N, Fe₄ at 1.1 Å, N at 2.2 Å", "the potential has no spin, and was given Cr in place of Fe", "in the search, magnetic Fe₄N kept its bulk's structure throughout"], "other_endings": ["in the same DFT with Fe₄N ending in Fe₄, N at 1.1 Å, Fe₄ at 2.2 Å, which ranks 0.21 J/m² behind: electron barrier 2.78 eV, hole barrier 0.58 eV, dipole +1.64 eV and work of separation 0.39 J/m², with a bare work function of 4.90 eV for Fe₄N and Fe–K nearest across (its joined cell's furthest atom, of K, moved 0.29 Å)"], "bonding": "shortest distance across 2.44 Å (Fe–S, the film's atom first); contacts within 1.17 times their covalent radii and 0.7 Å of both atoms' shortest: Fe–S 4.3 per nm² at 2.44 Å, N–K 4.3 per nm² at 2.69 Å, Fe–K 12.8 per nm² at 3.19–3.21 Å", "magnetism": ["bulk Fe₄N is ferromagnetic, with 2.7 to 3.1 µB on Fe and 10.9 µB for each formula unit, which came lowest from 6 collinear starts in VASP's r²SCAN before it was relaxed, by 132 meV for each magnetic atom; longer and non-collinear orders weren't tried, and the real crystal's may differ", "in our DFT code's spheres, which differ from VASP's, its magnetic atoms nearest the interface have 2.5 to 3.3 µB on Fe, against 2.5 to 3.1 µB on Fe at the bare face; inside the slab they have 2.5 to 3.1 µB on Fe", "with spins started as in the bulk, the joined cell has 66.9 µB, and its parts 66.5"], "moments_of_the_structures_atoms_bohr_magnetons": [-0.0, 0.0, 0.0, 0.0, 0.0, 0.0, 0.0, 0.0, 0.0, 0.0, 0.0, 0.0, 0.01, 0.05, -0.01, 3.16, 2.73, 2.73, 2.73, 0.05, 3.09, 2.45, 2.45, 2.45, 0.08, 3.09, 2.49, 2.49, 2.49, 0.08, 3.08, 2.5, 2.5, 2.5, 0.07, 3.07, 2.54, 2.53, 2.54, 0.1, 3.3, 2.53, 2.53, 2.53, 0.16], "structure": {"cell_A": [[5.208, 0.0, 0.0], [-2.604, 4.51, 0.0], [0.0, 0.0, 46.08]], "symbols": "K S K K S K K S K K S K K S K Fe Fe Fe Fe N Fe Fe Fe Fe N Fe Fe Fe Fe N Fe Fe Fe Fe N Fe Fe Fe Fe N Fe Fe Fe Fe N", "substrate_atoms": 15, "positions_from_the_learned_potential_A": [[2.61, 1.51, 7.03], [0.01, 3.01, 8.08], [0.01, 0.01, 9.16], [-0.0, 3.01, 11.28], [-2.6, 4.51, 12.32], [2.6, 1.5, 13.38], [-2.6, 4.51, 15.51], [2.6, 1.5, 16.57], [0.0, 3.01, 17.64], [2.6, 1.5, 19.76], [0.0, 3.01, 20.83], [5.2, 0.0, 21.79], [0.01, 3.04, 24.02], [0.01, 0.04, 24.9], [2.62, 1.55, 24.91], [2.62, 1.54, 39.05], [1.32, 3.8, 39.05], [-1.28, 3.8, 39.05], [0.02, 1.54, 39.05], [0.02, 0.04, 37.93], [0.02, 3.05, 36.8], [1.32, 0.79, 36.8], [3.93, 0.79, 36.8], [2.62, 3.05, 36.8], [2.62, 1.54, 35.67], [0.02, 0.04, 34.54], [-1.28, 2.3, 34.54], [1.32, 2.3, 34.54], [2.62, 0.04, 34.54], [0.02, 3.05, 33.41], [2.62, 1.54, 32.29], [1.32, 3.8, 32.29], [-1.28, 3.8, 32.29], [0.02, 1.54, 32.29], [0.02, 0.04, 31.16], [0.02, 3.05, 30.03], [1.32, 0.79, 30.03], [3.93, 0.79, 30.03], [2.62, 3.05, 30.03], [2.62, 1.54, 28.9], [0.02, 0.04, 27.78], [-1.28, 2.3, 27.78], [1.32, 2.3, 27.78], [2.62, 0.04, 27.78], [0.02, 3.05, 26.65]], "relaxed_positions_A": [[2.61, 1.51, 7.03], [0.01, 3.01, 8.08], [0.01, 0.01, 9.16], [-0.0, 3.01, 11.28], [-2.6, 4.51, 12.32], [2.6, 1.5, 13.38], [-2.6, 4.51, 15.51], [2.6, 1.5, 16.57], [0.0, 3.01, 17.64], [2.6, 1.5, 19.76], [0.0, 3.01, 20.83], [5.21, 0.0, 21.77], [0.02, 3.03, 24.11], [0.02, 0.03, 24.8], [2.62, 1.53, 25.1], [2.61, 1.54, 39.24], [1.31, 3.8, 39.24], [-1.29, 3.8, 39.24], [0.01, 1.54, 39.24], [0.01, 0.04, 38.11], [0.01, 3.05, 36.98], [1.31, 0.79, 36.98], [3.91, 0.79, 36.98], [2.61, 3.05, 36.98], [2.61, 1.54, 35.86], [0.01, 0.04, 34.73], [-1.29, 2.29, 34.73], [1.31, 2.29, 34.73], [2.61, 0.04, 34.73], [0.01, 3.05, 33.6], [2.61, 1.54, 32.44], [1.31, 3.8, 32.45], [-1.3, 3.8, 32.45], [0.01, 1.54, 32.45], [0.01, 0.04, 31.3], [0.0, 3.05, 30.18], [1.31, 0.8, 30.18], [3.89, 0.8, 30.2], [2.61, 3.04, 30.18], [2.61, 1.54, 29.01], [0.02, 0.03, 27.24], [-1.24, 2.28, 27.91], [1.31, 2.32, 27.9], [2.63, -0.0, 27.91], [0.01, 3.04, 26.8]], "largest_force_eV_per_A": 0.074}, "run_times": ["structure search with the learned potential PET-MAD and D3 (45 atoms): 113 s on 16 vCPUs (AMD EPYC).", "r²SCAN+rVV10 potentials and edges of a bulk crystal in our DFT code (3 atoms): 11 s on 16 vCPUs (AMD EPYC).", "HSE06 band edges of a bulk crystal in our DFT code (3 atoms): 8 s on 16 vCPUs (AMD EPYC).", "r²SCAN+rVV10 relaxation of a slab in our DFT code, 5 runs (15 to 45 atoms): 32 to 530 s each on 16 vCPUs (AMD EPYC, Intel Xeon).", "r²SCAN+rVV10 single point of a slab in our DFT code, 5 runs (15 to 45 atoms): 23 to 403 s each on 16 vCPUs (AMD EPYC, Intel Xeon)."]}